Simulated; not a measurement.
{"property": "how strain changes a point defect's energies", "host": "bixbyite In2O3", "formula": "In2O3", "defect": "a vacancy of O", "symbol": "v_O", "method": "Plane-wave PAW DFT, in a supercell of 160 sites with one k-point away from Γ, Gaussian smearing of 0.01 eV and no symmetry, at 0 K and without vibrations, dispersion or spin–orbit coupling. Each charge starts from its own lowest site, structure and spin, which a search of many sites, rebonded shapes and random moves had found in r²SCAN and HSE06, without strain and with an older build. HSE06 relaxed the atoms to 0.005 eV/Å without strain, and to 0.01 at each strain of the series. DD-r²SCAN and r²SCAN each moved the atoms again, without strain. Each method has its own lattice and elastic constants, and its cutoff's middle is 510 eV in HSE06, 570 eV in DD-r²SCAN and 570 eV in r²SCAN. DD-r²SCAN is a dielectric-dependent global hybrid on r²SCAN, whose 23.2% of exact exchange is the inverse of r²SCAN's optical permittivity. Each relaxed cell was searched for lower electronic states, with an open shell's net spin held. A strained one starts from the unstrained structure and magnetic order, so another form may come lower under strain. Dipoles come from the stress less the perfect supercell's, averaged over the defect's own symmetry. Charged formation energies have Kumagai and Oba's correction, with r²SCAN's static permittivity and its slope in the strain. Their dipoles take the band edge's own slope, in place of the program's estimated offset.", "known_error": "Against measurements, and as a share of their mean size, HSE06 missed the volumes of 12 dopants in Si, Ge, GaAs and diamond by 20% on average, the pressure shifts of 16 levels in Si, Ge, GaAs and InP by 19%, and the traceless dipoles of 6 defects in Si and diamond by 26%, with every clear sign right. Most of those levels' shifts are largely the band's own. No other host was checked, and so no oxide or nitride.", "definitions": "Strain and stress are positive in tension. The conventional cell's a lies along x and its b in the plane of x and y, and tensors are listed as xx, yy, zz, yz, xz and xy. The elastic dipole is minus the formation energy's slope in the strain, with the atoms' chemical potentials fixed. The relaxation volume is that energy's slope in the pressure, where 1 Å³ is 6.24 meV/GPa. It's the crystal's change of volume at a fixed number of sites. An atom's listed neighbours are only its nearest, and may leave out bonds that are over about a tenth longer. So these volumes and the series leave out the new site that a vacancy's atom may take elsewhere, which its formation volume and enthalpy would include. A charged defect's values depend on where its electrons go, and have the Fermi level tied to the valence band's top unless they name the conduction band. Where a strain splits either edge, dipoles and slopes take its mean, while the series takes the highest valence state and the lowest conduction one. Under biaxial strain the crystal is a film on the named plane with a free face, and under uniaxial stress a bar along the named direction with free sides, both by linear elasticity. Slopes are for the printed orientation under each equivalent plane or direction. The series takes at each sign the one that lowers the energy most, as if the defect could turn. Each charge is oriented and turned by itself, so the difference of two charges' printed slopes needn't be a level's. The values hold only for the printed form and its copies under the host's symmetry. Any form on an unlike site or along an unlike bond wasn't strained, though it can lie close in energy and have slopes of the other sign.", "notes": ["All the methods share a supercell and k-point that needn't have the host's symmetry. Where an unpaired electron has nearly equal orbitals to choose from, that can pick one or turn the dipole."], "host_crystal": {"space_group": "Ia-3", "a_b_c_Å": {"HSE06": [10.139, 10.139, 10.139], "DD-r²SCAN": [10.079, 10.079, 10.079], "r²SCAN": [10.157, 10.157, 10.157]}, "volume_per_atom_Å3": {"HSE06": 13.03, "DD-r²SCAN": 12.8, "r²SCAN": 13.1}, "bulk_modulus_GPa": {"HSE06": 171, "DD-r²SCAN": 186, "r²SCAN": 169}, "elastic_constants_in_HSE06_GPa": {"C11": 260, "C12": 127, "C44": 67}, "band_gap_eV": {"HSE06": 2.64, "DD-r²SCAN": 3.67, "r²SCAN": 1.67}, "gap_under_pressure_meV_per_GPa": {"HSE06": 37.1, "DD-r²SCAN": 35.6, "r²SCAN": 33.7}, "dipole_to_add_per_unit_charge_for_the_conduction_band_in_HSE06_eV": [6.3, 6.3, 6.3, 0.0, 0.0, 0.0]}, "states": [{"charge": 2, "net_spin_μB": 0, "structure_in_HSE06": {"point_group_within_0.1_Å": "1", "in_words": "A site of O, which in the perfect crystal has 4 neighbours at a mean 2.18 Å, is empty, with 4 In at 2.32 to 2.48 Å from its middle.", "nearest_atoms_Å": ["In -1.69 1.21 1.04", "In -1.24 -1.55 -1.33", "In 1.48 -1.58 1.02", "In 1.51 0.87 -1.76"]}, "elastic_dipole_eV": {"HSE06": [4.2, 4.3, 4.1, -1.9, -0.6, -1.1], "DD-r²SCAN": [4.3, 4.4, 4.2, -2.0, -0.5, -1.0], "r²SCAN": [4.4, 4.5, 4.3, -1.7, -0.3, -0.8]}, "relaxation_volume_Å3": {"HSE06": 4.0, "DD-r²SCAN": 3.7, "r²SCAN": 4.2}, "relaxation_volume_with_the_Fermi_level_at_the_conduction_band_Å3": {"HSE06": 15.8, "DD-r²SCAN": 15.1, "r²SCAN": 15.0}, "slopes_of_the_formation_energy": {"meV_per_%_of_biaxial_strain": {"(0 0 1)": {"HSE06": -45, "DD-r²SCAN": -45, "r²SCAN": -46}, "(0 1 0)": {"HSE06": -41, "DD-r²SCAN": -40, "r²SCAN": -41}, "(1 0 0)": {"HSE06": -43, "DD-r²SCAN": -43, "r²SCAN": -45}}, "meV_per_%_of_strain_under_uniaxial_stress": {"[1 1 0]": {"HSE06": 0, "DD-r²SCAN": -3, "r²SCAN": -5}, "[1 -1 0]": {"HSE06": -30, "DD-r²SCAN": -28, "r²SCAN": -26}, "[1 0 -1]": {"HSE06": -22, "DD-r²SCAN": -20, "r²SCAN": -19}, "[1 0 1]": {"HSE06": -6, "DD-r²SCAN": -8, "r²SCAN": -9}, "[0 1 -1]": {"HSE06": -39, "DD-r²SCAN": -41, "r²SCAN": -38}, "[0 1 1]": {"HSE06": 10, "DD-r²SCAN": 11, "r²SCAN": 8}}}}, {"charge": 1, "net_spin_μB": 1, "structure_in_HSE06": {"point_group_within_0.04_Å": "1", "in_words": "A site of O, which in the perfect crystal has 4 neighbours at a mean 2.18 Å, is empty, with 4 In at 2.22 to 2.39 Å from its middle. The largest moments, in μB, are 0.13 on In and 0.10 on In.", "nearest_atoms_Å": ["In -1.60 -1.16 1.01", "In 1.41 1.51 1.01", "In -1.23 1.51 -1.29", "In 1.46 -0.84 -1.70"]}, "elastic_dipole_eV": {"HSE06": [3.8, 4.0, 3.8, 1.6, 0.1, -0.3], "DD-r²SCAN": [2.0, 2.4, 2.1, 1.4, 0.4, -0.9], "r²SCAN": [4.7, 4.8, 4.7, 1.5, 0.3, -0.2]}, "relaxation_volume_Å3": {"HSE06": 3.6, "DD-r²SCAN": 1.9, "r²SCAN": 4.5}, "relaxation_volume_with_the_Fermi_level_at_the_conduction_band_Å3": {"HSE06": 9.6, "DD-r²SCAN": 7.6, "r²SCAN": 9.9}, "slopes_of_the_formation_energy": {"meV_per_%_of_biaxial_strain": {"(0 0 1), (1 0 0)": {"HSE06": -41, "DD-r²SCAN": -23, "r²SCAN": -48}, "(0 1 0)": {"HSE06": -37, "DD-r²SCAN": -17, "r²SCAN": -46}}, "meV_per_%_of_strain_under_uniaxial_stress": {"[1 1 0], [1 0 -1]": {"HSE06": -10, "DD-r²SCAN": 1, "r²SCAN": -12}, "[1 -1 0]": {"HSE06": -18, "DD-r²SCAN": -19, "r²SCAN": -20}, "[1 0 1]": {"HSE06": -14, "DD-r²SCAN": -11, "r²SCAN": -20}, "[0 1 -1]": {"HSE06": 7, "DD-r²SCAN": 10, "r²SCAN": 4}, "[0 1 1]": {"HSE06": -34, "DD-r²SCAN": -27, "r²SCAN": -36}}}}], "levels": [{"transition": "(+2/+1)", "notes": ["In r²SCAN it lies outside the gap."], "above_the_valence_band_eV": {"HSE06": 2.52, "DD-r²SCAN": 3.02, "r²SCAN": 1.69}, "growth_of_its_distance_from_the_valence_band_meV_per_GPa": {"HSE06": -2, "DD-r²SCAN": -11, "r²SCAN": 2}, "growth_of_its_distance_from_the_conduction_band_meV_per_GPa": {"HSE06": 39, "DD-r²SCAN": 47, "r²SCAN": 32}}], "agreement_of_the_methods": "Each of the defect's volumes and slopes has 3 methods. Of the 21 that aren't close to zero, they differ on the sign of 2 (the uniaxial slope for the charge +1 on [1 1 0] and the shift of (+2/+1) from the valence band), and their range is a median 25% of the largest size. They differ on the order of the charges' volumes.", "series_in_HSE06": {"hydrostatic_pressure": {"volume_change_%": [-1.5, 0.0, 1.5], "pressure_GPa": [2.66, 0.0, -2.47], "band_gap_eV": [2.734, 2.637, 2.543], "charge_+2": {"change_in_formation_energy_meV": [61, 0, -66], "the_same_at_the_conduction_band_meV": [254, 0, -255], "mean_distance_from_an_empty_site_of_O_to_its_neighbours_Å": [2.376, 2.394, 2.411]}, "charge_+1": {"change_in_formation_energy_meV": [46, 0, -65], "the_same_at_the_conduction_band_meV": [143, 0, -159], "mean_distance_from_an_empty_site_of_O_to_its_neighbours_Å": [2.278, 2.312, 2.354]}, "(+2/+1)_above_the_valence_band_eV": [2.508, 2.523, 2.523]}, "biaxial_strain_on_(0 0 1)_unless_another_is_named": {"strain_%": [-2.0, -1.0, 0.0, 1.0, 2.0], "stress_GPa": [-5.54, -2.7, 0.0, 2.56, 4.99], "volume_change_per_unit_strain": 1.02, "band_gap_eV": [2.72, 2.685, 2.637, 2.558, 2.467], "rise_of_the_valence_top_beyond_its_mean_slope_meV": [38, 15, 0, 13, 33], "charge_+2": {"plane": ["(0 1 0)", "(0 1 0)", null, "(0 0 1)", "(0 0 1)"], "change_in_formation_energy_meV": [122, 63, 0, -29, -58], "the_same_at_the_conduction_band_meV": [287, 158, 0, -188, -399], "mean_distance_from_an_empty_site_of_O_to_its_neighbours_Å": [2.365, 2.379, 2.394, 2.407, 2.42]}, "charge_+1": {"plane": ["(0 1 0)", "(0 1 0)", null, "(0 0 1)", "(0 0 1)"], "change_in_formation_energy_meV": [62, 38, 0, -37, -93], "the_same_at_the_conduction_band_meV": [144, 86, 0, -116, -263], "mean_distance_from_an_empty_site_of_O_to_its_neighbours_Å": [2.264, 2.285, 2.312, 2.341, 2.378]}, "(+2/+1)_above_the_valence_band_eV": [2.462, 2.498, 2.523, 2.514, 2.489], "notes": ["At +2%, (+2/+1) lies in the conduction band, so the charge +1 isn't stable in the gap there, though the supercell holds it."]}, "uniaxial_stress_along_[1 1 0]_unless_another_is_named": {"strain_%": [-1.0, 0.0, 1.0], "stress_GPa": [-1.81, 0.0, 1.74], "volume_change_per_unit_strain": 0.35, "band_gap_eV": [2.654, 2.637, 2.612], "rise_of_the_valence_top_beyond_its_mean_slope_meV": [5, 0, 3], "charge_+2": {"direction": ["[0 1 1]", null, "[0 1 -1]"], "change_in_formation_energy_meV": [-4, 0, -35], "the_same_at_the_conduction_band_meV": [29, 0, -86], "mean_distance_from_an_empty_site_of_O_to_its_neighbours_Å": [2.39, 2.394, 2.395]}, "charge_+1": {"direction": ["[0 1 -1]", null, "[0 1 1]"], "change_in_formation_energy_meV": [-5, 0, -33], "the_same_at_the_conduction_band_meV": [11, 0, -58], "mean_distance_from_an_empty_site_of_O_to_its_neighbours_Å": [2.306, 2.312, 2.319]}, "(+2/+1)_above_the_valence_band_eV": [2.521, 2.523, 2.525]}}, "run_times": ["HSE06 relaxation and search for lower states of the perfect supercell, in the DFT code (160 atoms): 33 s on one H200.", "HSE06 relaxation and search for lower states, in the DFT code (159 atoms): 32 s on one H100.", "HSE06 relaxations and searches for lower states under strain of the perfect supercell, in the DFT code (160 atoms): 53 s on one H100.", "HSE06 relaxations and searches for lower states under strain of the perfect supercell, in the DFT code, 4 runs (160 atoms): 51 to 116 s each on one H200.", "HSE06 relaxations and searches for lower states under strain, in the DFT code, 2 runs (159 atoms): 184 to 189 s each on one H200.", "HSE06 relaxation and search for lower states, in the DFT code (159 atoms): 33 s on one H200.", "DD-r²SCAN relaxation and search for lower states of the perfect supercell, in the DFT code (160 atoms): 50 s on one H100.", "DD-r²SCAN relaxation and search for lower states, in the DFT code, 2 runs (159 atoms): 40 to 68 s each on one H200.", "r²SCAN relaxation and search for lower states of the perfect supercell, in the DFT code (160 atoms): 91 s on 16 vCPUs (AMD EPYC).", "r²SCAN relaxation and search for lower states, in the DFT code, 2 runs (159 atoms): 74 to 152 s each on 16 vCPUs (AMD EPYC)."]}